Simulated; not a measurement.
{"property": "nucleation of a metal on a surface: a small cluster, flat against heaped", "metal": "Mn", "atoms": 2, "substrate": "Ru(0001), with a quarter layer of O in hcp hollows (2×2)", "series": ["Mn clusters on Ru(0001), with a quarter layer of O in hcp hollows (2×2), by the number of atoms", "Clusters of 2 atoms on Ru(0001), with a quarter layer of O in hcp hollows (2×2), by the metal", "Clusters of 2 Mn atoms, by the substrate"], "slab": "The slab was cut from the bulk crystal, with 4 atomic layers. The lowest 2 are held at the bulk's places. Its cell has 68 atoms.", "method": "Plane-wave PAW DFT, with a dipole correction, a 3×3 k-mesh and 0.15 eV of Gaussian smearing, from which the energies are extrapolated to none. r²SCAN+rVV10 (cutoff 570 eV) chose the structures. RPBE (510 eV) and PBEsol (510 eV) relaxed those again wherever they give a value, with no wider search. All are on r²SCAN+rVV10's lattice. In the DFT code each final energy had a search for lower electronic states with collinear spins, which doesn't try every magnetic order. There is no spin–orbit, zero-point or thermal term, and no vibrations were calculated. The free atom is in each method's lowest state, which needn't be the real atom's.", "search": "The learned potentials PET-MAD-S v1.6.0 and PET-OMat-S v1.0.0 (with D3) and a third one relaxed 350 random, grown and altered starts, and any that split or came within 4.3 Å of its periodic image was dropped. r²SCAN+rVV10 at 450 eV on a 2×2 k-mesh shifted off Γ began to relax 11 of their low structures, and went on with 4, of which 3 had the full settings. A potential also chose some of the relaxations' steps, but every structure here ends on DFT's own forces (at most 0.06 eV/Å, or 0.08 in the other relaxed methods).", "definitions": "A cluster is heaped if an atom sits on top of others, or stands over 1.2 Å above one and clearly further from the slab, so an upright one counts. Any other is called flat, and can be tilted, puckered or even three-dimensional. Either may be a saddle. One under which a bond of the slab has parted counts apart, as reacted. Reactions, alloying and defects weren't searched for. But for their difference, the energies are of the lower of flat and heaped, and a positive binding is a gain.", "known_errors": "This method missed our own marks against measurements. In r²SCAN+rVV10, dimers' binding on metals had a median error of 47% (0.09 eV; always guessing the measured median gives 34%), too strong in 6 of 14, with the right sign in 10 of 11 changes over 0.1 eV. Lone atoms' binding, nearly all on metals, had a median error of 26% (0.53 eV; always guessing the measured median gives 15%), too strong in 21 of 26, with the right sign in 48 of 62 changes over 0.1 eV. Whether the flat cluster of six is the lower gave the observed wetting in 50 of 59 pairs, and wrongly said 'wets' in 9 and 'does not wet' in 0, while guessing that metals alone are wetted gets 50. No nitride, silica or passivated face was among these. A search of twice the effort from another seed, on 25 random pairs of this sort, ended over 0.1 eV lower for 8 of 129 structures and as much higher for 1 (by at most 1.2 eV, or 11% of that one's binding against free atoms). It found 6 forms that the first hadn't, and missed 3. With a denser mesh (and a metal one layer thicker) or a wider sheet, the binding per atom of 12 clusters of four against free atoms moved by at most 0.09 eV (2%). Heaped less flat moved by at most 0.11 eV (10% of its mean size), but for one case whose new search missed the lowest heap, by 2.0 eV.", "doubts": ["Some of these results are doubtful; see the notes after them."], "energies_eV": {"binding per atom, against lone adatoms": {"r²SCAN+rVV10": 0.17, "RPBE": 0.19, "PBEsol": 0.22}, "binding of the last atom, against a lone adatom": {"r²SCAN+rVV10": 0.35, "RPBE": 0.38, "PBEsol": 0.45}, "binding per atom, against free atoms": {"r²SCAN+rVV10": 3.4, "RPBE": 2.72, "PBEsol": 3.71}}, "agreement_on_the_sign": {"binding per atom, against lone adatoms": "all 3 methods agree"}, "forms_not_found": {"heaped": "The potentials' search gave no heaped structure, so DFT tried none."}, "reacted_over_the_lowest_intact_in_r²SCAN+rVV10_eV": -0.65, "structures_in_r²SCAN+rVV10": {"surface_cell_ang": [[10.79, 0.0], [-5.39, 9.34]], "flat": {"shape": "a line", "raised_atoms": 0, "distances_between_neighbours_ang": [2.68], "each_atom's_nearest_in_the_slab_ang": ["O 1.99", "O 2.00"], "heights_over_the_clean_slab's_highest_atom_but_H_ang": [0.98, 0.98], "largest_move_of_a_slab_atom_but_H_ang": 0.17, "bader_charge_e": 1.42, "atoms'_Hirshfeld_moments_muB": [4.4, -4.4], "moment_of_the_cell_muB": 0.0, "work_function_eV": 4.16, "binding_within_the_cluster_lifted_off_and_frozen_eV": 0.58, "binding_of_that_frozen_cluster_to_the_slab_eV": 6.22, "distance_to_its_periodic_image_ang": 8.1, "atoms_from_its_middle_ang": ["Mn -0.71 -1.14 0.00", "Mn 0.71 1.14 0.00"], "nearest_slab_atoms_ang": ["O -2.40 -1.80 -0.82", "O 0.34 2.93 -0.82", "Ru 0.33 -0.22 -2.14", "Ru 1.77 2.11 -2.14", "Ru -0.96 -2.63 -2.13", "Ru -2.38 -0.14 -2.09", "Ru -1.09 2.09 -2.09", "Ru 3.03 -0.13 -2.09"]}, "reacted": {"shape": "a line", "distances_between_neighbours_ang": [2.75], "each_atom's_nearest_in_the_slab_ang": ["O 1.81", "O 1.79"], "heights_over_the_clean_slab's_highest_atom_but_H_ang": [0.94, 0.96], "slab_bonds_parted": {"O–Ru": 3}, "largest_move_of_a_slab_atom_but_H_ang": 2.44, "bader_charge_e": 2.01, "atoms'_Hirshfeld_moments_muB": [4.1, -4.0], "moment_of_the_cell_muB": 2.8, "work_function_eV": 5.11, "distance_to_its_periodic_image_ang": 8.0, "atoms_from_its_middle_ang": ["Mn -0.63 -1.22 -0.01", "Mn 0.63 1.22 0.01"], "nearest_slab_atoms_ang": ["O 0.08 -0.03 1.16", "Ru -0.71 0.58 -2.11", "Ru 0.73 -1.82 -2.14", "Ru -2.08 -1.82 -2.13", "Ru 1.99 0.53 -2.15", "Ru 0.62 2.88 -2.07", "O 2.05 3.71 -0.90"]}}, "lone_adatom": {"binding_against_the_free_atom_eV": {"r²SCAN+rVV10": 3.23, "RPBE": 2.54, "PBEsol": 3.49}, "in_r²SCAN+rVV10": {"each_atom's_nearest_in_the_slab_ang": ["O 2.03"], "heights_over_the_clean_slab's_highest_atom_but_H_ang": [0.93], "largest_move_of_a_slab_atom_but_H_ang": 0.16, "bader_charge_e": 0.82, "atoms'_Hirshfeld_moments_muB": [4.6], "moment_of_the_cell_muB": 2.5, "work_function_eV": 4.5}}, "free_atom's_unpaired_electrons": {"r²SCAN+rVV10": 5.0, "RPBE": 5.0, "PBEsol": 5.0}, "clean_slab_in_r²SCAN+rVV10": {"work_function_eV": 5.3}, "notes_on_the_results": {"doubts": ["With 2 Mn a reacted structure lies lower in r²SCAN+rVV10, so the intact ones that the energies use are only metastable.", "The clean slab is magnetic in r²SCAN+rVV10, which may be an artefact, and the energies there include whatever of that magnetism the metal quenches."]}, "run_times": ["relaxations with a learned potential, and not DFT, 5 runs (69 to 70 atoms): 1 to 6 s each on one shared H100.", "search for a cluster's structures on the learned potential PET-MAD-S v1.6.0, 2 runs (69 to 70 atoms): 142 to 220 s each on 8 vCPUs (Intel Xeon).", "search for a cluster's structures on the learned potential PET-OMat-S v1.0.0, 2 runs (69 to 70 atoms): 60 to 159 s each on 8 vCPUs (Intel Xeon).", "r²SCAN+rVV10 points of a first look at a cluster, in the DFT code, 5 runs (69 to 70 atoms): 224 to 563 s each on 8 vCPUs (AMD EPYC, AMD EPYC 9755, Intel Xeon).", "r²SCAN+rVV10 points of a first look at a cluster (first steps chosen on PET-MAD-S v1.6.0, corrected to them), in the DFT code, 9 runs (69 to 70 atoms): 267 to 892 s each on 8 vCPUs (AMD EPYC, AMD EPYC 9755, Intel Xeon).", "r²SCAN+rVV10 points of a first look at a cluster (first steps chosen on PET-OMat-S v1.0.0, corrected to them), in the DFT code, 7 runs (69 to 70 atoms): 236 to 983 s each on 8 vCPUs (AMD EPYC, AMD EPYC 9755, Intel Xeon).", "r²SCAN+rVV10 points that relax a cluster (first steps chosen on PET-OMat-S v1.0.0, corrected to them), in the DFT code (70 atoms): 108 s on 8 vCPUs (AMD EPYC).", "r²SCAN+rVV10 points that relax a cluster (first steps chosen on PET-MAD-S v1.6.0, corrected to them), in the DFT code, 4 runs (69 to 70 atoms): 197 to 1,283 s each on 8 vCPUs (AMD EPYC, Intel Xeon).", "r²SCAN+rVV10 points that relax a cluster, with the search for lower states (first steps chosen on PET-OMat-S v1.0.0, corrected to them), in the DFT code, 2 runs (69 to 70 atoms): 2,486 to 2,528 s each on 16 vCPUs (Intel Xeon, Intel Xeon 6975P-C).", "r²SCAN+rVV10 points that relax a cluster, with the search for lower states (first steps chosen on PET-MAD-S v1.6.0, corrected to them), in the DFT code, 3 runs (69 to 70 atoms): 3,026 to 6,774 s each on 16 vCPUs (Intel Xeon, Intel Xeon 6975P-C).", "RPBE points that relax a cluster, with the search for lower states (first steps chosen on PET-MAD-S v1.6.0, corrected to them), in the DFT code (70 atoms): 693 s on 16 vCPUs (AMD EPYC).", "PBEsol points that relax a cluster, with the search for lower states (first steps chosen on PET-MAD-S v1.6.0, corrected to them), in the DFT code (70 atoms): 912 s on 16 vCPUs (Intel Xeon).", "r²SCAN+rVV10 single points of a cluster lifted off its slab, with the search for lower states, in the DFT code (2 atoms): 90 s on 8 vCPUs (AMD EPYC).", "r²SCAN+rVV10 relaxation of a clean slab (68 atoms): 922 s on 16 vCPUs (AMD EPYC).", "test of whether clusters break a slab's bonds, on the learned potential PET-MAD-S v1.6.0 (72 atoms): 168 s on 4 vCPUs (Intel Xeon).", "test of whether clusters break a slab's bonds, on the learned potential PET-OMat-S v1.0.0 (72 atoms): 62 s on 4 vCPUs (Intel Xeon).", "drawing of a cluster's random starts, 14 runs (69 to 74 atoms): 2 to 4 s each on 4 vCPUs (Intel Xeon).", "RPBE relaxation of a clean slab, 2 runs (68 atoms): 31 to 399 s each on 16 vCPUs (AMD EPYC).", "RPBE points that relax a cluster, with the search for lower states (first steps chosen on PET-OMat-S v1.0.0, corrected to them), in the DFT code (69 atoms): 1,473 s on 16 vCPUs (Intel Xeon).", "PBEsol relaxation of a clean slab, 2 runs (68 atoms): 29 to 449 s each on 16 vCPUs (AMD EPYC).", "PBEsol points that relax a cluster, with the search for lower states (first steps chosen on PET-OMat-S v1.0.0, corrected to them), in the DFT code (69 atoms): 635 s on 16 vCPUs (Intel Xeon).", "r²SCAN+rVV10 single point of a clean slab, with the search for lower states, in the DFT code (68 atoms): 1,071 s on 16 vCPUs (AMD EPYC).", "r²SCAN+rVV10 states of a free atom in the DFT code (1 atoms): 38 s on 8 vCPUs (AMD EPYC).", "RPBE single point of a clean slab, with the search for lower states, in the DFT code (68 atoms): 249 s on 16 vCPUs (AMD EPYC).", "RPBE states of a free atom in the DFT code (1 atoms): 37 s on 8 vCPUs (Intel Xeon).", "PBEsol single point of a clean slab, with the search for lower states, in the DFT code (68 atoms): 247 s on 16 vCPUs (AMD EPYC).", "PBEsol states of a free atom in the DFT code (1 atoms): 24 s on 8 vCPUs (Intel Xeon)."]}